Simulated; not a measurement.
{"series": "Adsorption of BF3 on monoclinic HfO₂(-111)", "what_changes": "how the surface is ended", "about": "These values are gathered from the members' own records, and the series may have further members that aren't given here. A pair of members is compared in the methods that have both. The methods disagree on it if two put it in opposite orders, each by more than any stated margin, and it's otherwise too close to tell if one is within that margin. Signs are counted likewise. A percentage is null where the mean size is within the margin. Agreement between methods doesn't show that they're right.", "quantities": [{"quantity": "adsorption energy, in eV", "methods_and_checks": ["Plane-wave PAW DFT, with one adsorbate in a periodic slab's cell. A learned potential proposed the poses, r²SCAN+rVV10 relaxed the best, and the other functionals took its lowest structure, which they relaxed again on metals and left as it was elsewhere, so another form may be lower in them. Each value is for the lowest structure found in which the adsorbate stays whole, counted from the clean slab and the free adsorbate, and is negative for binding. A member that reacted in every start, or in effect in its lowest structure, is missing. Reactions weren't searched for and no barrier was calculated, so a member with no remark on a lower product may be only metastable too. Members can also differ in their cell, as each one's coverage shows, and unlike surfaces in their slab's thickness and in how fully they're ended."], "members": [{"member": "bare monoclinic HfO₂(-111)", "note": "0.8 per nm²; B bonded to the surface's O at 1.41 Å; its class is unchecked against measurements", "r²SCAN+rVV10": -2.56, "rev-vdW-DF2": -2.15, "RPBE-D3": -1.76, "HSE06-D3": -2.43, "ωB97M-V": -2.62}, {"member": "chlorinated monoclinic HfO₂(-111), with 2.3 terminal Cl and 6.9 bridging Cl per nm²", "note": "0.8 per nm²; no bond to the surface; its class is unchecked against measurements", "r²SCAN+rVV10": -0.33, "rev-vdW-DF2": -0.24, "RPBE-D3": -0.19, "HSE06-D3": -0.28, "ωB97M-V": -0.32}, {"member": "fluorinated monoclinic HfO₂(-111), with 18.3 F per nm²", "note": "0.8 per nm²; F bonded to the surface's Hf at 2.20 Å, with 1 Hf–F bond of the slab opened; counted from a metastable form of the clean slab; its class is unchecked against measurements", "r²SCAN+rVV10": -0.67, "rev-vdW-DF2": -0.35, "RPBE-D3": 0.0, "HSE06-D3": -0.53, "ωB97M-V": -0.63}, {"member": "hydroxylated monoclinic HfO₂(-111), with 2.3 terminal OH and 2.3 bridging OH per nm²", "note": "0.8 per nm²; B bonded to the surface's O at 1.45 Å; its class is unchecked against measurements", "r²SCAN+rVV10": -2.09, "rev-vdW-DF2": -1.7, "RPBE-D3": -1.33, "HSE06-D3": -1.93, "ωB97M-V": -2.09}, {"member": "hydroxylated monoclinic HfO₂(-111), with 2.3 terminal OH, 2.3 bridging OH and 2.3 H₂O per nm²", "note": "0.8 per nm²; F bonded to the surface's Hf at 2.20 Å, hydrogen-bonded, with 1 O–H bond of the slab opened; its class is unchecked against measurements", "r²SCAN+rVV10": -2.0, "rev-vdW-DF2": -1.71, "RPBE-D3": -1.38, "HSE06-D3": -1.92, "ωB97M-V": -1.96}], "agreement": {"margin": 0.05, "all methods": {"on_each_member's_sign": {"agree": 4, "disagree": 0, "too_close_to_tell": 1}, "on_each_pair's_order": {"agree": 8, "disagree": 1, "too_close_to_tell": 1}}, "rev-vdW-DF2 against r²SCAN+rVV10": {"on_each_member's_sign": {"agree": 5, "disagree": 0}, "on_each_pair's_order": {"agree": 9, "disagree": 0, "too_close_to_tell": 1}, "mean_difference": 0.3, "mean_absolute_difference_as_percent_of_the_mean_size": 19.6, "mean_absolute_difference_in_changes_between_members_as_percent_of_their_mean_size": 12.6}, "RPBE-D3 against r²SCAN+rVV10": {"on_each_member's_sign": {"agree": 4, "disagree": 0, "too_close_to_tell": 1}, "on_each_pair's_order": {"agree": 8, "disagree": 1, "too_close_to_tell": 1}, "mean_difference": 0.598, "mean_absolute_difference_as_percent_of_the_mean_size": 39.1, "mean_absolute_difference_in_changes_between_members_as_percent_of_their_mean_size": 24.8}, "HSE06-D3 against r²SCAN+rVV10": {"on_each_member's_sign": {"agree": 5, "disagree": 0}, "on_each_pair's_order": {"agree": 9, "disagree": 0, "too_close_to_tell": 1}, "mean_difference": 0.112, "mean_absolute_difference_as_percent_of_the_mean_size": 7.3, "mean_absolute_difference_in_changes_between_members_as_percent_of_their_mean_size": 4.8}, "ωB97M-V against r²SCAN+rVV10": {"on_each_member's_sign": {"agree": 5, "disagree": 0}, "on_each_pair's_order": {"agree": 10, "disagree": 0}, "mean_difference": 0.006, "mean_absolute_difference_as_percent_of_the_mean_size": 2.0, "mean_absolute_difference_in_changes_between_members_as_percent_of_their_mean_size": 4.1}}}]}